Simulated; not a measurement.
{"series": "The 180° wall on (10-10), the X wall, in bulk LiNbO₃ that is strained across its polar axis", "what_changes": "the biaxial strain", "about": "These values are gathered from the members' own records, and the series may have further members that aren't given here. A pair of members is compared in the methods that have both. The methods disagree on it if two put it in opposite orders, each by more than any stated margin, and it's otherwise too close to tell if one is within that margin. Signs are counted likewise. A percentage is null where the mean size is within the margin. Agreement between methods doesn't show that they're right.", "quantities": [{"quantity": "the wall's energy, in mJ/m²", "methods_and_checks": ["Plane-wave PAW DFT at 0 K in the DFT code. r²SCAN+rVV10, r²SCAN and PBEsol each have their own structures, and the LDA and HSE06 are single points on the first's, scaled to their own lattices. No directly measured wall energy was found to check these against."], "members": [{"member": "−3%", "note": "In r²SCAN+rVV10: The cell's two walls aren't alike, so the energy rests on their mean, while the step is one's.", "r²SCAN+rVV10": 216.1, "r²SCAN": 216.0, "PBEsol": 182.0, "LDA": 159.2, "HSE06": 216.2}, {"member": "−2%", "note": "In r²SCAN+rVV10: The cell's two walls aren't alike, so the energy rests on their mean, while the step is one's.", "r²SCAN+rVV10": 208.8, "r²SCAN": 209.3, "PBEsol": 174.8, "LDA": 151.1, "HSE06": 210.5}, {"member": "−1%", "note": "In r²SCAN+rVV10: The cell's two walls aren't alike, so the energy rests on their mean, while the step is one's.", "r²SCAN+rVV10": 201.8, "r²SCAN": 203.1, "PBEsol": 168.1, "LDA": 143.2, "HSE06": 205.5}, {"member": "0%", "note": "In r²SCAN+rVV10: The cell's two walls aren't alike, so the energy rests on their mean, while the step is one's.", "r²SCAN+rVV10": 195.4, "r²SCAN": 197.7, "PBEsol": 162.3, "LDA": 136.2, "HSE06": 201.5}, {"member": "+1%", "note": "In r²SCAN+rVV10: The cell's two walls aren't alike, so the energy rests on their mean, while the step is one's.", "r²SCAN+rVV10": 189.9, "r²SCAN": 193.3, "PBEsol": 157.6, "LDA": 130.3, "HSE06": 198.4}, {"member": "+2%", "note": "In r²SCAN+rVV10: The cell's two walls aren't alike, so the energy rests on their mean, while the step is one's.", "r²SCAN+rVV10": 185.4, "r²SCAN": 189.8, "PBEsol": 154.2, "LDA": 125.8, "HSE06": 196.7}, {"member": "+3%", "note": "In r²SCAN+rVV10: The cell's two walls aren't alike, so the energy rests on their mean, while the step is one's.", "r²SCAN+rVV10": 182.0, "r²SCAN": 187.3, "PBEsol": 152.0, "LDA": 123.1, "HSE06": 195.7}], "agreement": {"margin": 2.0, "all methods": {"on_each_member's_sign": {"agree": 7, "disagree": 0}, "on_each_pair's_order": {"agree": 19, "disagree": 0, "too_close_to_tell": 2}}, "r²SCAN against r²SCAN+rVV10": {"on_each_member's_sign": {"agree": 7, "disagree": 0}, "on_each_pair's_order": {"agree": 21, "disagree": 0}, "mean_difference": 2.44, "mean_absolute_difference_as_percent_of_the_mean_size": 1.3, "mean_absolute_difference_in_changes_between_members_as_percent_of_their_mean_size": 16.2}, "PBEsol against r²SCAN+rVV10": {"on_each_member's_sign": {"agree": 7, "disagree": 0}, "on_each_pair's_order": {"agree": 21, "disagree": 0}, "mean_difference": -32.6, "mean_absolute_difference_as_percent_of_the_mean_size": 16.6, "mean_absolute_difference_in_changes_between_members_as_percent_of_their_mean_size": 12.0}, "LDA against r²SCAN+rVV10": {"on_each_member's_sign": {"agree": 7, "disagree": 0}, "on_each_pair's_order": {"agree": 21, "disagree": 0}, "mean_difference": -58.6, "mean_absolute_difference_as_percent_of_the_mean_size": 29.8, "mean_absolute_difference_in_changes_between_members_as_percent_of_their_mean_size": 7.8}, "HSE06 against r²SCAN+rVV10": {"on_each_member's_sign": {"agree": 7, "disagree": 0}, "on_each_pair's_order": {"agree": 19, "disagree": 0, "too_close_to_tell": 2}, "mean_difference": 6.44, "mean_absolute_difference_as_percent_of_the_mean_size": 3.3, "mean_absolute_difference_in_changes_between_members_as_percent_of_their_mean_size": 40.2}}}, {"quantity": "the barrier to one step of the whole wall, in mJ/m²", "methods_and_checks": ["Plane-wave PAW DFT at 0 K in the DFT code. r²SCAN+rVV10, r²SCAN and PBEsol each have their own structures, and the LDA and HSE06 are single points on the first's, scaled to their own lattices. These barriers are for a periodic cell, and none has been checked against a measurement. In AlN eight defects' effects on one changed by 100% of their mean size, on average, in a cell of twice the area."], "members": [{"member": "−3%", "note": "In r²SCAN+rVV10: The cell's two walls aren't alike, so the energy rests on their mean, while the step is one's.", "r²SCAN+rVV10": 40.5, "r²SCAN": 36.7, "PBEsol": 33.3, "LDA": 37.9, "HSE06": 32.2}, {"member": "−2%", "note": "In r²SCAN+rVV10: The cell's two walls aren't alike, so the energy rests on their mean, while the step is one's.", "r²SCAN+rVV10": 33.2, "r²SCAN": 30.2, "PBEsol": 27.1, "LDA": 30.3, "HSE06": 26.7}, {"member": "−1%", "note": "In r²SCAN+rVV10: The cell's two walls aren't alike, so the energy rests on their mean, while the step is one's.", "r²SCAN+rVV10": 27.3, "r²SCAN": 25.3, "PBEsol": 22.3, "LDA": 24.2, "HSE06": 22.9}, {"member": "0%", "note": "In r²SCAN+rVV10: The cell's two walls aren't alike, so the energy rests on their mean, while the step is one's.", "r²SCAN+rVV10": 23.0, "r²SCAN": 21.8, "PBEsol": 18.8, "LDA": 19.4, "HSE06": 20.5}, {"member": "+1%", "note": "In r²SCAN+rVV10: The cell's two walls aren't alike, so the energy rests on their mean, while the step is one's.", "r²SCAN+rVV10": 19.9, "r²SCAN": 19.7, "PBEsol": 16.4, "LDA": 16.0, "HSE06": 19.6}, {"member": "+2%", "note": "In r²SCAN+rVV10: The cell's two walls aren't alike, so the energy rests on their mean, while the step is one's.", "r²SCAN+rVV10": 18.3, "r²SCAN": 19.2, "PBEsol": 15.2, "LDA": 13.1, "HSE06": 19.8}, {"member": "+3%", "note": "In r²SCAN+rVV10: The cell's two walls aren't alike, so the energy rests on their mean, while the step is one's.", "r²SCAN+rVV10": 17.7, "r²SCAN": 19.4, "PBEsol": 15.1, "LDA": 11.8, "HSE06": 20.8}], "agreement": {"margin": 2.0, "all methods": {"on_each_member's_sign": {"agree": 7, "disagree": 0}, "on_each_pair's_order": {"agree": 15, "disagree": 0, "too_close_to_tell": 6}}, "r²SCAN against r²SCAN+rVV10": {"on_each_member's_sign": {"agree": 7, "disagree": 0}, "on_each_pair's_order": {"agree": 18, "disagree": 0, "too_close_to_tell": 3}, "mean_difference": -1.09, "mean_absolute_difference_as_percent_of_the_mean_size": 7.1, "mean_absolute_difference_in_changes_between_members_as_percent_of_their_mean_size": 24.7}, "PBEsol against r²SCAN+rVV10": {"on_each_member's_sign": {"agree": 7, "disagree": 0}, "on_each_pair's_order": {"agree": 18, "disagree": 0, "too_close_to_tell": 3}, "mean_difference": -4.53, "mean_absolute_difference_as_percent_of_the_mean_size": 17.6, "mean_absolute_difference_in_changes_between_members_as_percent_of_their_mean_size": 20.2}, "LDA against r²SCAN+rVV10": {"on_each_member's_sign": {"agree": 7, "disagree": 0}, "on_each_pair's_order": {"agree": 19, "disagree": 0, "too_close_to_tell": 2}, "mean_difference": -3.89, "mean_absolute_difference_as_percent_of_the_mean_size": 15.1, "mean_absolute_difference_in_changes_between_members_as_percent_of_their_mean_size": 14.5}, "HSE06 against r²SCAN+rVV10": {"on_each_member's_sign": {"agree": 7, "disagree": 0}, "on_each_pair's_order": {"agree": 15, "disagree": 0, "too_close_to_tell": 6}, "mean_difference": -2.49, "mean_absolute_difference_as_percent_of_the_mean_size": 14.8, "mean_absolute_difference_in_changes_between_members_as_percent_of_their_mean_size": 51.4}}}]}